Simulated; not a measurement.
{"formula": "Ti4Zn3", "space_group": "P6/mmm", "property": "plasma frequency and Fermi velocity", "method": {"name": "r²SCAN", "program": "The DFT code and BoltzTraP2 26.3.1", "known_error": "In our tests on 28 metals, its plasma frequencies missed the measured ones by 13% in the median and were mostly too high, most of all in the magnets Fe and FeSn, at 1.7 and 2.6 times the measured."}, "notes": ["BoltzTraP2 interpolated the bands from 168 irreducible k-points. The sums over the Fermi surface are at 300 K, without spin–orbit coupling. The plasma frequency is Drude's, unscreened. All electrons are taken to have one mean free path λ, which isn't calculated. Correlations that make electrons heavier are left out.", "These are the figures of the magnetic order that is given, and can change much with that order.", "The remaining notes are on the crystal's structure and ground state.", "r²SCAN can give a metal moments that are too large, or that the real one lacks, and can choose the wrong order."], "values": {"plasma_frequency_eV": 4.27, "rms_fermi_velocity_1e5_m_per_s": 3.56, "resistivity_times_mean_free_path_1e-16_ohm_m2": 10.4, "lowest_plasma_frequency_eV": 3.86, "highest_plasma_frequency_eV": 4.98, "resistivity_times_mean_free_path_along_best_axis_1e-16_ohm_m2": 7.26, "resistivity_times_mean_free_path_along_worst_axis_1e-16_ohm_m2": 13.3, "spin_polarisation_of_current_percent": -4}, "structure": {"cell": {"a": 5.046, "c": 4.892}, "sites": [["Ti", "2c", "1/3", "2/3", 0], ["Ti", "2e", 0, 0, 0.2339], ["Zn", "3g", 0.5, 0, 0.5]], "relaxed_in": "r²SCAN", "starting_structure": "a guess, made by putting other elements into another crystal's structure, and relaxing or resizing it with learned potentials"}, "ground_state": {"method": "r²SCAN", "program": "dft", "energy_above_hull_meV_per_atom": 27, "magnetic_order": "ferromagnetic"}, "notes_on_the_results": {"notes": ["The plasma frequency is 3.86 eV in the ab plane and 4.98 along c, with a root mean square of 4.27.", "The resistivity times λ is 13.3 × 10⁻¹⁶ Ω m² in the ab plane and 7.26 along c, with a harmonic mean of 10.4.", "The mean plasma frequency is 2.95 eV for the majority spin and 3.08 eV for the minority spin, which add in squares. In these sums the two spins have 0.39 and 0.46 states per eV and atom, with root-mean-square velocities of 3.63 and 3.51 × 10⁵ m/s. With one relaxation time, the current's spin polarisation is 4%, in favour of the minority spin."]}, "run_times": {"this_property": ["r²SCAN single point with band energies, 3 runs (7 atoms, 1,440 k-points, spin-polarised): from 13 s (bands at 72 k-points) to 20 s (bands at 320 k-points) on 16 vCPUs (AMD EPYC), summing to 46 s.", "BoltzTraP2, band interpolation and Boltzmann transport, 2 runs (7 atoms, 15 bands): 8 s (72 irreducible k-points) and 9 s (168 irreducible k-points) on 4 vCPUs (AMD EPYC).", "Together these used 13 vCPU-minutes."]}}